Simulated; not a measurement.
{"formula": "FrCdSbTe3", "space_group": "P2_1/m", "property": "Bader charges", "method": {"name": "r²SCAN+rVV10, with Bader's analysis of the density", "program": "our DFT code", "known_error": "In our tests on over 100 crystals, our DFT code's and VASP's mean charges of an element differed by 0.01 e in the median, and by about 0.3 e at most, in perchlorates, where our DFT code's match a calculation with all the electrons."}, "notes": ["Sites are numbered by element in the order of the structure's list, and are given only where an element's atoms differ by 0.05 e or more.", "A Bader charge is not an oxidation state: in a salt it's usually smaller, and in an alloy it also counts how the atoms share the space.", "Our own script averages the atoms' charges, and gives any maximum of the density on a bond between two like atoms of a non-metal or metalloid to those atoms.", "The values leave out spin–orbit coupling.", "The remaining notes are on the crystal's structure and ground state.", "Nearly all the compounds of Fr from which the hull is built are copies of like elements' compounds, so a missing competing phase is likelier than usual.", "The gap in r²SCAN+rVV10 is typically 20 to 30% too narrow, by our tests.", "With spin–orbit coupling a gap in r²SCAN+rVV10 is usually too narrow, so it needn't be nearer the real one than the gap without."], "values": {"mean_charges_e": {"Fr": 0.78, "Cd": 0.55, "Sb": 0.69, "Te": -0.67}, "charges_of_unlike_sites_e": {"Te1": -0.67, "Te2": -0.59, "Te3": -0.76}, "mean_basin_volumes_Å3": {"Fr": 44.5, "Cd": 22.5, "Sb": 25.5, "Te": 45.4}}, "structure": {"cell": {"a": 10.006, "b": 4.537, "c": 11.117, "beta": 110.61}, "sites": [["Fr", "2e", 0.2225, 0.25, 0.263], ["Cd", "2e", 0.0837, 0.25, 0.6204], ["Sb", "2e", 0.6722, 0.25, 0.1195], ["Te", "2e", 0.1201, 0.25, 0.8847], ["Te", "2e", 0.527, 0.25, 0.8484], ["Te", "2e", 0.7846, 0.25, 0.4497]], "relaxed_in": "r²SCAN+rVV10", "starting_structure": "a guess, made by putting other elements into another crystal's structure, with its cell estimated from like compounds, by learned potentials and a fit to DFT's volumes"}, "ground_state": {"method": "r²SCAN+rVV10", "program": "our DFT code", "energy_above_hull_meV_per_atom": 3, "magnetic_order": "none"}, "notes_on_the_results": {"notes": ["The basins leave out 3% of the cell, where the density is under 0.001 electrons per bohr³."]}, "run_times": {"this_property": ["Our DFT code, r²SCAN+rVV10 single point with Bader charges (12 atoms, 80 k-points): 29 s on 16 vCPUs (Intel Xeon)."]}}